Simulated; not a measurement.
{"reaction": "RhCl3 + SiH2I2 → RhCl2I + SiH2ClI", "what": "Exchange of ligands in the gas: Cl on Rh changes places with I on the Si of SiH2I2.", "about": "One reaction of two uncharged molecules in the gas. The first is a precursor for atomic layer or chemical vapour deposition, a fragment of one or the product of its earlier exchanges, and the other a co-reactant, etchant, by-product or radical that it may meet. Such reactions run where doses overlap, and are only analogues of those on a surface. The reaction was listed by rule, so the same pair may react faster in another way, and its molecules may never have been made. Each is taken as a monomer, though some, such as BH3 and many of Al's, dimerise. Formulas show which atoms are joined, and no multiple bonds.", "method": {"program": "PySCF 2.15.1, in Gaussian basis sets with density fitting. Elements beyond Kr have scalar-relativistic core potentials, and lighter ones no relativity.", "search": "The learned potential OrbMol-v2 searched each molecule's shapes, conformers and spins. It sought the path from random guesses with the bonds half made, and by drawing the free molecules together, and followed each saddle down on both sides. Isomers of one complex are taken to interconvert freely.", "structures": "The lowest few forms of each molecule and the lowest path's saddles were relaxed in ωB97X-D3(BJ), in def2-TZVP with def2-SVP on C and H. So were that path's intermediates, and the reactants' complex and the deepest one where the potential binds them by over 34 kJ/mol, in one whole spin. That functional also gave the harmonic vibrations (by finite differences), the dipoles, the Mayer bond orders and the Hirshfeld charges, whose free atoms are spherical, spin-restricted Hartree–Fock ones.", "energies": "Single points on those structures in def2-TZVPD, with no counterpoise correction. ωB97M-V is the main method, and each molecule has the spin that is lowest in it. Open shells are unrestricted, and so is a singlet saddle, pair's complex or molecule with a partly filled d shell, where ωB97X-D3(BJ) finds that lower. Those states were tested for stability only in that functional, from which the others start. The d⁰ molecules of Cr, Ru and Os were tested too, unless a doubt says otherwise, but are taken as open shells only where all four functionals prefer that by 8 kJ/mol or more, since exact exchange favours it. Other singlet molecules are restricted and untested. r²SCAN has no exact exchange, and usually puts barriers too low. Spin–orbit coupling is left out, but for the levels of free O, OH and halogen atoms, which are from separate first-order PBE0 runs in our DFT code.", "CCSD(T)": "On restricted Hartree–Fock orbitals with a frozen core, in def2-TZVPP, plus MP2's change on going to def2-QZVPP. It isn't extrapolated to a complete basis. Transition metals' outer s and p shells, and the d shells of Ga to Br and In to I, are correlated in these valence bases with no counterpoise correction, which overbinds their saddles and complexes (by up to 26 kJ/mol, or 39%, in a few tests in MP2).", "thermal_terms": "Ideal gases at 1 bar, of rigid rotors with unscaled harmonic vibrations, each in one conformer. The entropy of modes under about 100 cm⁻¹ is damped by Grimme's formula. All the methods share these terms.", "rates": "Transition-state theory from the free reactants over each saddle, with Eckart's tunnelling. That is in series with their meeting, as hard spheres 5 Å across, and with the products' parting, by detailed balance with such a meeting (or for a single product, with its falling apart at kT/h). They're forward rates, in the limit of high pressure, with any complex in a steady state. An error of 10 kJ/mol changes one eightfold at 300 °C. The shared entropies' error can be tenfold too, and isn't in the spread."}, "known_errors": ["Against measurements on small molecules, ωB97M-V missed three of our five marks. Its reaction enthalpies are off by 7 kJ/mol on average (8%) in 27 cases with no transition metal, which passed, and by 20 (24%) in 14 with one, which missed. Its 16 rates of abstraction are off threefold on average, which passed. Its 12 other rates are off twentyfold, and their changes between like cases by 106%, which missed. The worst are its only two of transition metals: Ti(NMe2)4 with NH3 is ten million times too slow, for no known reason, and Fe(CO)4 with H2, which changes spin, 20,000 times too fast. Its 20 activation energies are off by 7 kJ/mol (42%), which missed. In that order CCSD(T), which lacks that Ti case, is off by 6%, 16%, elevenfold, eightfold and 21%. Four more cases have no calculated rate. Nearly all the rates are of silanes and germanes, and none is of Mo, W, Ru, Rh or Ir, nor of an exchange between centres, a silylation, an addition to an oxo or a transfer of O.", "In 47 random cases with a rate, most of them small, a separate search from other random starts gave one over ten times higher in 1 (2%), by 300,000 times, and over ten times lower in 2.", "DFT refines only the potential's lowest saddle for a stage, unless that fails. "], "molecules": {"RhCl3": {"spin": "singlet", "other_spins_over_it_kJ_mol": {"triplet": {"ωB97M-V": 8.6, "PW6B95-D3(BJ)": -3.1, "PBE0-D3(BJ)": -10.5, "r²SCAN-D4": -22.6}, "quintet": {"ωB97M-V": 30.4, "PW6B95-D3(BJ)": 22.2, "PBE0-D3(BJ)": 11.1, "r²SCAN-D4": -10.9}}, "reacting_bonds": ["Rh–Cl 2.16 Å, order 1.09"], "charges_e": ["Rh +0.47"], "dipole_D": 2.44, "symmetry_number": 3}, "SiH2I2": {"spin": "singlet", "reacting_bonds": ["Si–I 2.41 Å, order 1.18"], "charges_e": ["Si +0.24"], "dipole_D": 0.84, "symmetry_number": 2}, "RhCl2I": {"spin": "triplet", "other_spins_over_it_kJ_mol": {"singlet": {"ωB97M-V": 0.0, "PW6B95-D3(BJ)": 11.7, "PBE0-D3(BJ)": 18.6, "r²SCAN-D4": 29.1}}, "reacting_bonds": ["Rh–I 2.46 Å, order 1.20"], "charges_e": ["Rh +0.39"], "dipole_D": 0.24, "symmetry_number": 2}, "SiH2ClI": {"spin": "singlet", "reacting_bonds": ["Si–Cl 2.04 Å, order 1.18"], "charges_e": ["Si +0.30"], "dipole_D": 1.06, "symmetry_number": 1}}, "reaction_enthalpy_at_298_K_kJ_mol": {"ωB97M-V": -64.7, "PW6B95-D3(BJ)": -78.7, "PBE0-D3(BJ)": -82.0, "r²SCAN-D4": -92.7, "range": "28.0 kJ/mol, 35% of their mean size", "signs": "agree"}, "of_which_zero_point_kJ_mol": 0.4, "reaction_entropy_at_298_K_J_mol_K": 17.8, "ωB97M-V_reaction_free_energy_at_1_bar_kJ_mol": {"100 °C": -71.4, "200 °C": -73.2, "300 °C": -75.1, "400 °C": -77.0}, "paths": [{"whole_spin": "singlet", "tries": 192, "path": "The lowest found. A lower one may exist.", "stages": [{"saddle_between": "the reactants' complex and the products' complex, by descents in DFT", "imaginary_mode_cm-1": "62i", "enthalpy_over_the_free_reactants_at_298_K_kJ_mol": {"ωB97M-V": -54.0, "PW6B95-D3(BJ)": -70.5, "PBE0-D3(BJ)": -61.3, "r²SCAN-D4": -49.1, "CCSD(T)": -69.6, "range": "21.4 kJ/mol, 35% of their mean size", "signs": "agree"}, "of_which_zero_point_kJ_mol": 3.4, "entropy_at_298_K_J_mol_K": -194.8, "parting": ["Rh–Cl 2.37 Å, order 0.59", "Si–I 2.56 Å, order 0.85"], "forming": ["Rh–I 2.49 Å, order 0.91", "Si–Cl 2.42 Å, order 0.60"], "other_bonds_between_the_two": ["Rh–I 2.71 Å, order 0.53"], "charge_on_the_first_reactants_atoms_e": -0.39, "structure_Å": "Rh 0.00 0.00 0.00; Cl 1.16 1.08 -1.77; Cl -0.91 -1.04 1.77; Cl -1.99 0.25 -0.98; I -0.11 2.32 0.90; Si 2.32 2.05 0.12; H 2.82 2.75 1.34; H 3.16 2.64 -0.94; I 2.53 -0.28 0.93"}], "lowest_complexes_found": [{"what": "the products' complex", "enthalpy_over_the_free_reactants_at_298_K_kJ_mol": {"ωB97M-V": -153.5, "PW6B95-D3(BJ)": -166.5, "PBE0-D3(BJ)": -168.4, "r²SCAN-D4": -172.1, "range": "18.6 kJ/mol, 11% of their mean size", "signs": "agree"}, "entropy_at_298_K_J_mol_K": -179.0, "parting": ["Rh–Cl 3.85 Å, order 0.02", "Si–I 4.27 Å, order 0.00"], "forming": ["Rh–I 2.53 Å, order 1.06", "Si–Cl 2.03 Å, order 1.23"], "other_bonds_between_the_two": ["Rh–Si 2.38 Å, order 0.56", "Rh–H 1.67 Å, order 0.38", "Rh–I 2.77 Å, order 0.45"], "charge_on_the_first_reactants_atoms_e": -0.21}, {"what": "the reactants' complex", "enthalpy_over_the_free_reactants_at_298_K_kJ_mol": {"ωB97M-V": -93.4, "PW6B95-D3(BJ)": -99.5, "PBE0-D3(BJ)": -94.8, "r²SCAN-D4": -86.0, "range": "13.5 kJ/mol, 14% of their mean size", "signs": "agree"}, "entropy_at_298_K_J_mol_K": -182.8, "parting": ["Rh–Cl 2.22 Å, order 1.00", "Si–I 2.43 Å, order 1.07"], "forming": ["Rh–I 2.71 Å, order 0.49", "Si–Cl 3.47 Å, order 0.04"], "other_bonds_between_the_two": ["Rh–I 2.71 Å, order 0.49"], "charge_on_the_first_reactants_atoms_e": -0.43}]}, {"whole_spin": "triplet", "tries": 192, "path": "The lowest found. A lower one may exist.", "stages": [{"saddle_between": "the reactants' complex and the products' complex, by descents in DFT", "imaginary_mode_cm-1": "90i", "enthalpy_over_the_free_reactants_at_298_K_kJ_mol": {"ωB97M-V": -30.5, "PW6B95-D3(BJ)": -48.9, "PBE0-D3(BJ)": -58.0, "r²SCAN-D4": -65.5, "CCSD(T)": -41.7, "range": "35.0 kJ/mol, 72% of their mean size", "signs": "agree"}, "of_which_zero_point_kJ_mol": 3.4, "entropy_at_298_K_J_mol_K": -173.4, "parting": ["Rh–Cl 2.33 Å, order 0.62", "Si–I 2.73 Å, order 0.63"], "forming": ["Rh–I 2.54 Å, order 0.86", "Si–Cl 2.31 Å, order 0.69"], "charge_on_the_first_reactants_atoms_e": -0.09, "spin_on_them": 1.88, "structure_Å": "Rh 0.00 0.00 0.00; Cl 1.85 0.16 -1.18; Cl -0.50 -2.09 -0.54; Cl -2.14 0.53 0.74; I -1.38 4.06 3.51; Si -1.88 1.82 2.63; H -3.34 2.03 2.48; H -1.59 0.79 3.63; I 0.68 1.76 1.70"}]}], "rates": {"whole_spin": "singlet", "°C": [100, 200, 300, 400], "log10_rate_constant_cm3_per_molecule_and_s": {"ωB97M-V": [-9.8, -10.5, -11.3, -11.9], "PW6B95-D3(BJ)": [-9.7, -9.7, -10.0, -10.7], "PBE0-D3(BJ)": [-9.7, -9.9, -10.7, -11.4], "r²SCAN-D4": [-10.0, -11.0, -11.8, -12.3], "range": [0.3, 1.3, 1.8, 1.6]}, "ωB97M-V_log10_chance_per_collision": [-0.1, -0.9, -1.7, -2.4], "ωB97M-V_limited_at_300_°C_by": "a saddle", "ωB97M-V_tunnelling_factor_at_the_highest_saddle": [1.0, 1.0, 1.0, 1.0]}, "doubts": ["Some of these results are doubtful; see the notes after them."], "notes_on_the_results": {"doubts": ["RhCl3 is lower as a triplet in PW6B95-D3(BJ) (3 kJ/mol) and PBE0-D3(BJ) (10 kJ/mol) and r²SCAN-D4 (23 kJ/mol), but every method's values are for the singlet.", "RhCl3 is lower as a quintet in r²SCAN-D4 (11 kJ/mol), but every method's values are for the singlet.", "DFT didn't confirm the potential's lowest saddle for a stage of the triplet path, so the one given is from its next, which was up to 39 kJ/mol higher.", "The rate is the singlet path's, which the products in their lowest spins can reach only by a change of spin. That crossing wasn't calculated, and can make it far slower, unless they can first form in that spin at little cost.", "Its highest saddle lies below the free reactants in electronic energy, where transition-state theory overstates the rate. No barrier was sought on the way into the complex before it."]}, "run_times": ["search over shapes, conformers and spins, with the learned potential OrbMol-v2, 4 runs (4 to 5 atoms): 13 to 26 s each on 4 vCPUs (AMD EPYC).", "ωB97X-D3(BJ) relaxations and vibrations, and single points in four functionals, in PySCF, 2 runs (4 atoms): 2,170 to 2,807 s each on 16 vCPUs (AMD EPYC, Intel Xeon).", "ωB97X-D3(BJ) relaxations and vibrations, and single points in four functionals, in PySCF, 2 runs (5 atoms): 95 to 118 s each on 4 vCPUs (AMD EPYC).", "search for a reaction's path, with the learned potential OrbMol-v2, 4 runs (9 atoms): 128 to 352 s each on 16 vCPUs (AMD EPYC, Intel Xeon).", "ωB97X-D3(BJ) saddle search and vibrations, and single points in four functionals, in PySCF, 2 runs (9 atoms): 2,784 to 9,243 s each on 16 vCPUs (AMD EPYC, Intel Xeon).", "ωB97X-D3(BJ) relaxation of a complex, its vibrations, and single points in four functionals, in PySCF, 2 runs (9 atoms): 1,143 to 1,260 s each on 16 vCPUs (AMD EPYC).", "CCSD(T) in a triple-zeta basis, and MP2 in that and a quadruple-zeta one, in PySCF (9 atoms): 3,277 s on 32 vCPUs (AMD EPYC).", "CCSD(T) in PySCF, with no result as it passed its time limit: 24,004 s on 32 vCPUs (AMD EPYC).", "CCSD(T) in a triple-zeta basis, and MP2 in that and a quadruple-zeta one, in PySCF (9 atoms): 23,195 s on 60 vCPUs (AMD EPYC).", "CCSD(T) in a triple-zeta basis, and MP2 in that and a quadruple-zeta one, in PySCF, 3 runs (4 to 5 atoms): 122 to 3,020 s each on 8 vCPUs (AMD EPYC, Intel Xeon).", "CCSD(T) in a triple-zeta basis, and MP2 in that and a quadruple-zeta one, in PySCF (5 atoms): 82 s on 4 vCPUs (AMD EPYC)."]}